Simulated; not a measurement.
{"film": "amorphous In–Ga–Zn oxide (In:Ga:Zn = 2:1:2)", "defect": "an added O₂ molecule", "series": "O₂ molecules in amorphous In–Ga–Zn oxide (In:Ga:Zn = 2:1:2), from site to site", "method": "Plane-wave PAW DFT in our DFT code, at the one k-point (¼, ¼, ¼) and at the film's own fixed lattice. r²SCAN found the structures, with the middle of a smooth cutoff at 330 eV in the searches and then at 540 eV. HSE06, DD-PBE0 and HISS are single points at those structures, at 510 eV. DD-PBE0 has 1/ε∞ = 0.265 of exact exchange, by the film's calculated ε∞, and HISS is a double range-separated hybrid. An even number of electrons was relaxed without spin, and then tested for a lower magnetic state in r²SCAN, but not in the hybrids. \"HSE06, relaxed\" is no single point, but has each structure converged again in HSE06. At each charge DFT relaxed starting structures about the site. Where a first round of those gave a form of the wanted sort, with an even number of electrons, a learned potential proposed more. The lowest form of that sort was taken, which needn't be the lowest in the cell. Where hops were searched, it then settled, step by step, into any lower minimum that it reaches with its charge kept, either over less than 0.2 eV or, if that minimum is no hop away, by a way no higher than its lowest hop. The film wasn't annealed about it. The two added O stay bonded: as a molecule at 0, a superoxide at −1 and a peroxide at −2. Unlike other even forms, the molecule was relaxed with spin, as a triplet, and has to keep at least 1.4 of its spin of 2 on its own atoms. Two separate added O may lie lower, and so may the charge −4, as two oxide ions. The first starts lay within about 3.5 Å of the chosen O, and were followed wherever they relaxed to. No dispersion correction was added, which would lower a molecule's energy in the film. Its turning and rattling are treated as harmonic vibrations, which is crude in a wide void. A hop moves the defect by over 1.5 Å, or changes which anions are bonded to each other. It keeps its charge all the way, and in r²SCAN has a barrier back of at least 0.15 eV. Ways on which the charge leaves for a band weren't aimed at, and don't count. A hop may only cross the void that it's in, and leaving that can take several times as much, so the lowest doesn't show how mobile it is. It starts beside its cell's widest void, so the barriers to leaving that are probably higher than those between narrower places. Only the triplet's moves to other voids were aimed at, and at most sites only to those in which the molecule has at least 1.6 of its spin. That shuts out narrow voids, and any where it shares its spin with the film's O. A way counts if it keeps 1.4 at every minimum, though it may have less at a saddle. Splitting, or bonding to the film's O as a singlet, may be easier. A hop's barrier is r²SCAN's highest saddle over the start, with no zero-point energy or correction for images. Where it has several, those within 0.1 eV of that one were tested too, and some lower ones, as where its prefactor is large. Its rate adds the waiting time over any of them that lengthens the wait by a quarter or more in some method. An untested one may still be the slowest. A rate is along that one way, and counts no time in any minimum but the start. A hop's end may fall further. A single hop may be undone, so these aren't the activation energies of diffusion. Climbing-image nudged elastic bands (NEBs) ran towards the likeliest neighbouring minima. A saddle was sought at each hump, and any that converged was relaxed down both sides, until saddles, or NEBs with no hump, joined the two ends, or a few rounds had run. The lowest hops found are given, with each sort of end in turn. Rates are from harmonic transition-state theory with quantum modes and no thermal expansion, times Skodje and Truhlar's tunnelling factor for a parabolic barrier. A prefactor is one saddle's rate divided by exp(−barrier/kT), so it includes the zero-point energy, which the barrier leaves out. Every method's rate has r²SCAN's prefactor, in which any other mode within 15 cm⁻¹ of zero counts as 15. The modes are the whole cell's, at the lower cutoff. Structures and charges are r²SCAN's. A way that was still unjoined after a few rounds of NEBs was dropped, unless those put it under every joined hop, in which case more were run. In, Ga and Zn count as bonded to O, F or N within 2.65, 2.35 and 2.5 Å, and to Cl within 0.35 more. Two anions are bonded within 2.1 Å, or 2.3 with Cl. A metal's count of O leaves out an added O₂. Its bond to O is broken or made if it passes that length by 0.15 Å on both sides.", "film's_making": "The film is modelled by 7 cubic, periodic and stoichiometric cells of 161 atoms, with no surface and no hydrogen of their own. A learned potential cooled each from a melt, at 10 K/ps from 1,900 to 700 K, at no pressure. 1 more of this film's cells was dropped for beginning to crystallise. r²SCAN relaxed the cells to zero pressure, though a cube keeps a shear stress of about 1 GPa, and aged them: it put a vacancy (neutral, and +2) or a proton at each O, or a hydride beside each metal atom, relaxed, undid that and relaxed again, and kept any form that was over 0.04 eV lower with no O–O or metal–metal bond. A wider search can still find lower ones. A sputtered or ALD film isn't made so, and its structure may differ.", "known_errors": "At 14 sites of seven such defects in two compositions, r²SCAN's search was repeated with about twice the starts and paths. Two, of F and Cl in an O's place, found lower starts and hadn't ended. Of the others' 14 lowest barriers, eight stayed within 0.05 eV, and six fell, by 3 to 23%, so a lower hop is often missed. Converged again in cells four times as large, in r²SCAN at the lower cutoff, 13 barriers moved by 0.06 eV (root mean square; 4% of their mean), and one of them by about 20%. Another, which moves 26 atoms, didn't converge there. At the same structures, 94 r²SCAN barriers, none of them O₂'s, differed in VASP by 0.05 eV (root mean square; 4% of their mean), and the oxide ion's by 9%. Against the RPA at the same structures, 131 barriers of F, Cl, N₂ and the oxide ion differed by 8% in r²SCAN, 4% in HSE06, 5% in DD-PBE0 and 14% in HISS (root mean squares, over their mean of 1.3 eV). These defects' prefactors weren't tested, and nor was the harmonic approximation.", "lab_check": "We know of no measured barrier or rate that is surely this defect's, so these values are unchecked.", "cell": {"atoms": "In28 Ga14 Zn28 O91", "side_Å": 12.69, "film's_density_g/cm³": 6.03}, "site": "cell 7, site 152, an O that was chosen beside its cell's widest void", "charges": [{"charge": "0", "start": {"it_is": "a triplet O₂ molecule", "bonds": ["O–O at 1.219 Å"], "its_anions": [{"atom": "O", "its_metals_(and_how_many_O_each_has)": "In at 2.57 Å (5 O)", "Bader_charge_e": -0.16, "spin": 0.81}, {"atom": "O", "its_metals_(and_how_many_O_each_has)": "none", "Bader_charge_e": -0.05, "spin": 0.91}]}, "other_charges'_lowest_forms,_with_electrons_at_the_conduction_edge": {"−1": {"away_Å": 0.6, "over_this_start,_with_that_move_but_no_barrier_eV": {"r²SCAN": -0.57, "HSE06": -0.81, "DD-PBE0": -1.18, "HISS": -1.29, "HSE06, relaxed": -0.79}}, "−2": {"away_Å": 1.5, "over_this_start,_with_that_move_but_no_barrier_eV": {"r²SCAN": -0.64, "HSE06": -1.12, "DD-PBE0": -1.86, "HISS": -2.08, "HSE06, relaxed": -1.12}}}, "search": "12 relaxations at neighbouring places, 10 NEBs and 8 saddles, some of which may be the same", "hops": "None with a converged saddle, and its charge and spin kept all the way, was found within about 3.5 eV, which doesn't show that there is none.", "notes": ["In r²SCAN, HSE06, DD-PBE0, HISS and relaxed HSE06, another charge's lowest form lies under this one, so it may sooner change its charge in a film that has free electrons. Doing so in place may take more."]}], "note_on_the_runs": "A run of rough relaxations has up to four, with the time of all and the steps of the longest.", "run_times": ["rough r²SCAN relaxations of a search, in our DFT code, 3 runs (163 atoms): 873 to 1,867 s each on 8 vCPUs (AMD EPYC, Intel Xeon).", "rough r²SCAN bands, with their saddles and descents, in our DFT code, 10 runs (163 atoms): 323 to 10,632 s each on 8 vCPUs (AMD EPYC 9755, Intel Xeon)."]}